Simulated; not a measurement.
{"formula": "Ag3Se2", "space_group": "P-42_1m", "property": "magnetic ground state among collinear orders", "method": {"name": "r²SCAN", "program": "dft", "known_error": "On metals with no moment on V to Ni or in an f shell in our tests, it told rightly whether a magnet has a net moment or is an antiferromagnet in 4 of 7, gave moments to 7 of 18 that have no magnetic order, and made weak magnets' moments several times too large. Its competing phases and elements may have used any of our builds. Put on one zero, their energies agreed within 0.13 meV per atom in nine of ten, but about one magnetic run in fifty ended in another state."}, "notes": ["The moments are spins alone, and a site's is that within a sphere whose radius is about 0.4 of its atom's shortest bond.", "A label such as Ag1 counts that element's sites, in the structure's order."], "caution": "Some of these results are doubtful; see the notes after them.", "structure": {"cell": {"a": 6.972, "c": 4.74}, "sites": [["Ag", "2a", 0, 0, 0], ["Ag", "4e", 0.1492, 0.6492, 0.255], ["Se", "4e", 0.2703, 0.7703, 0.7452]], "relaxed_in": "r²SCAN", "starting_structure": "a guess, made by putting other elements into another crystal's structure, and relaxing or resizing it with learned potentials"}, "values": {"magnetic_order": "ferromagnetic", "kind_of_order_is_decided_in_this_method": false, "net_moment_μB_per_formula_unit": 0.5, "magnetisation_T": 0.05, "site_moments_μB": {"Ag1": 0.06, "Ag2": 0.05, "Se": 0.12}, "spin_polarisation_at_fermi_level_percent": -18, "list_of_orders": [{"order": "parallel spins", "energy_meV_per_magnetic_atom": 0}, {"order": "no moments", "energy_meV_per_magnetic_atom": 1.0}]}, "ground_state": {"method": "r²SCAN", "program": "dft", "energy_above_hull_meV_per_atom": 50}, "notes_on_the_results": {"notes": ["By their coarse meshes of k-points, the list's energies can be several meV off.", "The polarisation is averaged over about 0.1 eV, and is negative since it favours the minority spin.", "The magnetic order is undecided, since the lowest states are too close to rank with confidence. One of them has no moments, and the values are for another. DFT often gives a metal weak moments that the real one lacks, so this one's may not be real.", "This is the lowest state found from seven collinear starts. The list's distances and energies, per Ag, are from rougher runs with fewer k-points, on the structure relaxed from parallel spins. With the full k-points, and relaxed only where that promised a gain, the best other state lies 1.1 meV per Ag higher."]}}